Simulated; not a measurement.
{"series": "Paramagnetic Tc on a cation's site, where that cation's formal charge and the defect's charge add to +4, with S = 1/2", "what_changes": "the host or the site, and with them perhaps the atom that holds the spin", "about": "These values are gathered from the members' own records, and the series may have further members that aren't given here. A pair of members is compared in the methods that have both. The methods disagree on it if two put it in opposite orders, each by more than any stated margin, and it's otherwise too close to tell if one is within that margin. Signs are counted likewise. A percentage is null where the mean size is within the margin. Agreement between methods doesn't show that they're right.", "quantities": [{"quantity": "the isotropic hyperfine coupling of ⁹⁹Tc, in MHz", "methods_and_checks": ["These are calculated by DFT in VASP, in HSE06, a dielectric-dependent PBE0, r²SCAN and PBEsol, all at HSE06's static structure, with no spin–orbit coupling. Even in the hybrids, a small isotropic part can be off by tens of per cent or more for that reason, as each record's tests on radicals show. Each cell has one k-point. For the same spin density a coupling goes as 1/S. Against measured couplings, HSE06's median error in size was 7% for nuclei other than transition-metal guests' own, which passed our check, and 39% for those, which missed it: d³ and d⁵ ions were too small, and the d⁷ and d⁸ ions of Co, Ni and Cu too large."], "members": [{"member": "Tc_Al(+1) in wurtzite AlN", "HSE06": -285.0, "DD-PBE0": -295.0, "r²SCAN": -274.0, "PBEsol": -189.0}, {"member": "Tc_Ga(+1) in wurtzite GaN", "HSE06": -266.0, "DD-PBE0": -260.0, "r²SCAN": -243.0, "PBEsol": -174.0}, {"member": "Tc_Ga(+1) in zinc-blende GaAs", "HSE06": -190.0, "DD-PBE0": -146.0, "r²SCAN": -145.0}, {"member": "Tc_Ga(+1) in zinc-blende GaP", "HSE06": -174.0, "DD-PBE0": -141.0, "r²SCAN": -126.0, "PBEsol": -83.3}, {"member": "Tc_In(+1) in zinc-blende InP", "HSE06": -175.0, "DD-PBE0": -142.0, "r²SCAN": -128.0, "PBEsol": -88.1}, {"member": "Tc_Si(0) in α-quartz SiO₂", "note": "another state is close", "HSE06": -467.0, "DD-PBE0": -545.0, "r²SCAN": -491.0, "PBEsol": -330.0}, {"member": "Tc_Si(0) in β-Si₃N₄", "HSE06": -312.0, "DD-PBE0": -325.0, "r²SCAN": -303.0, "PBEsol": -199.0}, {"member": "Tc_Zn(+2) in wurtzite ZnO", "note": "another state is close. In PBEsol this coupling differs between the one k-point and a mesh by 15% of the larger.", "HSE06": -339.0, "DD-PBE0": -346.0, "r²SCAN": -338.0, "PBEsol": -243.0}]}, {"quantity": "the net spin in the space that is nearer to the guest than to any other atom, in electrons", "methods_and_checks": ["These are calculated by DFT in VASP, in HSE06, a dielectric-dependent PBE0, r²SCAN and PBEsol, all at HSE06's static structure, with no spin–orbit coupling. Even in the hybrids, a small isotropic part can be off by tens of per cent or more for that reason, as each record's tests on radicals show. Each cell has one k-point. For the same spin density a coupling goes as 1/S. Against measured couplings, HSE06's median error in size was 7% for nuclei other than transition-metal guests' own, which passed our check, and 39% for those, which missed it: d³ and d⁵ ions were too small, and the d⁷ and d⁸ ions of Co, Ni and Cu too large."], "members": [{"member": "Tc_Al(+1) in wurtzite AlN", "HSE06": 0.798, "DD-PBE0": 0.795, "r²SCAN": 0.771, "PBEsol": 0.722}, {"member": "Tc_Ga(+1) in wurtzite GaN", "HSE06": 0.788, "DD-PBE0": 0.773, "r²SCAN": 0.758, "PBEsol": 0.713}, {"member": "Tc_Ga(+1) in zinc-blende GaAs", "HSE06": 0.91, "DD-PBE0": 0.759, "r²SCAN": 0.802, "PBEsol": 0.584}, {"member": "Tc_Ga(+1) in zinc-blende GaP", "HSE06": 0.793, "DD-PBE0": 0.688, "r²SCAN": 0.694, "PBEsol": 0.535}, {"member": "Tc_In(+1) in zinc-blende InP", "HSE06": 0.779, "DD-PBE0": 0.674, "r²SCAN": 0.688, "PBEsol": 0.556}, {"member": "Tc_Si(0) in α-quartz SiO₂", "note": "another state is close", "HSE06": 0.755, "DD-PBE0": 0.779, "r²SCAN": 0.744, "PBEsol": 0.707}, {"member": "Tc_Si(0) in β-Si₃N₄", "HSE06": 0.736, "DD-PBE0": 0.736, "r²SCAN": 0.712, "PBEsol": 0.659}, {"member": "Tc_Zn(+2) in wurtzite ZnO", "note": "another state is close", "HSE06": 0.816, "DD-PBE0": 0.812, "r²SCAN": 0.793, "PBEsol": 0.809}], "agreement": {"margin": 0.02, "all methods": {"on_each_member's_sign": {"agree": 8, "disagree": 0}, "on_each_pair's_order": {"agree": 9, "disagree": 9, "too_close_to_tell": 10}}, "DD-PBE0 against HSE06": {"on_each_member's_sign": {"agree": 8, "disagree": 0}, "on_each_pair's_order": {"agree": 10, "disagree": 6, "too_close_to_tell": 12}, "mean_difference": -0.0449, "mean_absolute_difference_as_percent_of_the_mean_size": 6.4, "mean_absolute_difference_in_changes_between_members_as_percent_of_their_mean_size": 130.4}, "r²SCAN against HSE06": {"on_each_member's_sign": {"agree": 8, "disagree": 0}, "on_each_pair's_order": {"agree": 14, "disagree": 3, "too_close_to_tell": 11}, "mean_difference": -0.0516, "mean_absolute_difference_as_percent_of_the_mean_size": 6.5, "mean_absolute_difference_in_changes_between_members_as_percent_of_their_mean_size": 79.7}, "PBEsol against HSE06": {"on_each_member's_sign": {"agree": 8, "disagree": 0}, "on_each_pair's_order": {"agree": 9, "disagree": 9, "too_close_to_tell": 10}, "mean_difference": -0.136, "mean_absolute_difference_as_percent_of_the_mean_size": 17.1, "mean_absolute_difference_in_changes_between_members_as_percent_of_their_mean_size": 235.2}}}]}